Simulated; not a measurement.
{"material": "P-3m1 Ge₂Sb₂Te₅(0001) on P4₂/nmc HfO₂(101)", "family": "junctions of semiconductors and insulators", "design": {"substrate": "HfO2 P4_2/nmc", "film": "Ge2Sb2Te5", "fit": 1}, "method": "One abrupt interface between two stoichiometric slabs in vacuum, at 0 K, with the film strained to the substrate. Indices are on the axes of each space group's standard setting. Each crystal was relaxed beforehand in r²SCAN+rVV10 in VASP. The learned potential PET-MAD ranked its faces and endings, and with D3 chose the arrangement, and but for magnetic metals and some other magnets set the film's thinning and inner displacements and each slab's far face, which DFT holds as they are. r²SCAN+rVV10 in our DFT code (PAW, 480 eV, dipole correction) relaxed up to 6 Å on each side of the interface, and the same atoms of each slab alone, for up to three pairs of endings. The values are those of the pair with the highest work of separation less the cost of its two cuts, which is the potential's less what the bare slabs gain in DFT. Band edges are those of the unstrained bulk crystals in HSE06, plus any spin–orbit shift from r²SCAN in VASP, lined up by the atoms' potentials in each slab's middle, and followed to the interface along any field there.", "check_against_measurements": {"summary": "The valence offsets were compared with published measurements on 103 pairs, whatever face was measured, and the conduction offsets on 40, many of them derived from measured gaps. They were 0.91 and 0.93 eV off (root mean square). Half of the valence offsets were within 0.38 eV, but 19 missed by over 1 eV, and the worst by 3.9 eV. Sorted afterwards, those with a face that is said to be made neutral by a partly filled plane, or with a warning of a field, did no better than predicting no change, and those with a gap of over 6 eV were about 1.2 eV off. The work and the dipole are unchecked. About a fifth of the library was added after this comparison: most of its magnets, ordered alloys and semimetals, every crystal of over 24 atoms, and those with Pr, Nd or a noble gas.", "properties": {"valence offset": {"bar": "missed, with a mean error in a change of 0.92 eV, against a bar of 0.35 and 1.76 for predicting no change", "least_change_taken_as_resolved": "0.95 eV"}, "conduction offset": {"bar": "missed, with a mean error in a change of 0.70 eV, against a bar of 0.35 and 1.42 for predicting no change", "least_change_taken_as_resolved": "0.95 eV"}}}, "warnings": ["Spin–orbit coupling may close or invert Ge₂Sb₂Te₅'s gap, which these edges don't allow for, so they may be out by a few tenths of an eV.", "Ge₂Sb₂Te₅ is a small ordered cell, which stands for a crystal whose mixed atoms are usually disordered. Its gap and band edges may differ from a random one's by a few tenths of an eV.", "Nothing tests how far the two crystals would react in time, or whether this interface could be grown. Other faces, endings or oxygen contents can give very different values."], "substrate": {"formula": "HfO2", "space_group": "P4_2/nmc", "lattice_lengths_A": [3.564, 3.564, 5.152], "face": "(101)", "cells_in_the_ending": 1, "outer_planes_before_relaxing": "O₂, Hf₂ at 0.9 Å, O₂ at 1.6 Å, O₂ at 3.1 Å", "on_the_relaxed_bare_face": "each element's outermost atom lies at a depth of 0.0 Å for O and 0.8 Å for Hf", "hse06_gap_eV": 6.3, "r2scan_rvv10_gap_without_spin_orbit_coupling_eV": 5.16, "spin_orbit_coupling_included": true, "bare_ionisation_energy_eV": 8.32, "bare_electron_affinity_eV": 2.02}, "film": {"formula": "Ge2Sb2Te5", "space_group": "P-3m1", "lattice_lengths_A": [4.243, 4.243, 17.33], "face": "(0001)", "cells_in_the_ending": 1, "outer_planes_before_relaxing": "Te, Sb at 1.7 Å", "on_the_relaxed_bare_face": "each element's outermost atom lies at a depth of 0.0 Å for Te, 1.7 Å for Sb and 5.5 Å for Ge", "note": "The lattice lengths are the unstrained crystal's, and the bare levels the strained film's.", "hse06_gap_eV": 0.33, "r2scan_rvv10_gap_without_spin_orbit_coupling_eV": 0.37, "spin_orbit_coupling_included": true, "bare_ionisation_energy_eV": 4.55, "bare_electron_affinity_eV": 4.21}, "fit": "3 cells of Ge₂Sb₂Te₅(0001) on 2 of HfO₂(101), with [01-10] along [010], in 44.7 Å² and 138 atoms; the film is strained by −1.6% and −3.0% in the plane and +2.4% along its normal", "values": {"valence_offset_eV": 3.64, "conduction_offset_eV": -2.33, "work_of_separation_J_per_m2": 0.33, "shortest_distance_across_A": 3.23, "interface_dipole_eV": -0.14, "alignment": "straddling (type I), with the lower conduction edge in Ge₂Sb₂Te₅ and the higher valence edge in Ge₂Sb₂Te₅"}, "standard_errors": {}, "definitions": {"valence_offset_eV": "The film's valence edge less the substrate's.", "conduction_offset_eV": "The film's conduction edge less the substrate's.", "work_of_separation_J_per_m2": "The energy to part the interface into two relaxed slabs, with the film still strained.", "shortest_distance_across_A": "The shortest distance between an atom of the substrate and one of the film.", "interface_dipole_eV": "How far joining raises the film's levels against the substrate's, from where a common vacuum level puts them."}, "search": ["the learned potential PET-MAD, with D3's dispersion, relaxed 32 placings, and has a work of separation of 0.34 J/m² for this one", "HfO₂ ends, before relaxing and in one cell of its face, in O₂, Hf₂ at 0.9 Å, O₂ at 1.6 Å, O₂ at 3.1 Å", "Ge₂Sb₂Te₅ ends, before relaxing and in one cell of its face, in Te, Sb at 1.7 Å"], "other_endings": [], "bonding": "shortest distance across 3.23 Å (Te–O, the film's atom first); contacts within 1.17 times their covalent radii and 0.7 Å of both atoms' shortest: none", "structure": {"cell_A": [[-7.128, 0.0, 0.0], [-3.564, -6.265, 0.0], [0.0, 0.0, 69.12]], "symbols": "O O Hf Hf O O O O Hf Hf O O O O Hf Hf O O O O Hf Hf O O O O Hf Hf O O O O Hf Hf O O O O Hf Hf O O O O Hf Hf O O O O Hf Hf O O O O Hf Hf O O O O Hf Hf O O O O Hf Hf O O O O Hf Hf O O O O Hf Hf O O Te Sb Te Ge Te Ge Te Sb Te Te Sb Te Ge Te Ge Te Sb Te Te Sb Te Ge Te Ge Te Sb Te Te Sb Te Ge Te Ge Te Sb Te Te Sb Te Ge Te Ge Te Sb Te Te Sb Te Ge Te Ge Te Sb Te", "substrate_atoms": 84, "positions_from_the_learned_potential_A": [[-5.36, -0.58, 7.35], [-7.13, -4.03, 7.56], [-7.12, -1.74, 8.28], [-5.35, -4.96, 8.19], [-5.34, -2.62, 8.87], [-7.13, -6.15, 9.11], [-5.35, -4.76, 10.25], [-7.13, -2.0, 10.52], [-7.13, -5.99, 11.16], [-5.35, -2.88, 11.11], [-5.35, -0.59, 11.74], [-7.13, -4.12, 12.01], [-5.35, -2.7, 13.2], [-7.13, -6.24, 13.48], [-7.13, -3.96, 14.07], [-5.35, -0.83, 14.07], [-5.35, -4.82, 14.66], [-7.13, -2.1, 14.95], [-5.35, -0.67, 16.13], [-7.13, -4.22, 16.41], [-7.13, -1.94, 17.0], [-5.35, -5.07, 17.0], [-5.35, -2.79, 17.59], [-7.13, -0.07, 17.88], [-5.35, -4.91, 19.06], [-7.13, -2.19, 19.34], [-7.13, -6.17, 19.93], [-5.35, -3.04, 19.93], [-5.35, -0.76, 20.52], [-7.13, -4.31, 20.81], [-5.34, -2.9, 22.0], [-7.09, -0.11, 22.28], [-7.06, -4.13, 22.87], [-5.34, -1.04, 22.88], [-5.32, -5.04, 23.49], [-7.14, -2.25, 23.7], [-5.53, -0.78, 24.93], [-7.01, -4.29, 25.19], [-7.1, -2.05, 25.79], [-5.29, -5.42, 25.76], [-5.33, -2.83, 26.56], [-0.35, -0.32, 26.81], [-1.8, -0.58, 7.35], [-3.56, -4.03, 7.56], [-3.55, -1.74, 8.28], [-8.92, -4.96, 8.19], [-1.78, -2.62, 8.87], [-3.57, -6.15, 9.11], [-8.91, -4.76, 10.25], [-3.56, -2.0, 10.52], [-3.56, -5.99, 11.16], [-1.78, -2.88, 11.11], [-1.78, -0.59, 11.74], [-3.56, -4.12, 12.01], [-1.78, -2.7, 13.2], [-3.56, -6.24, 13.48], [-3.56, -3.96, 14.07], [-1.78, -0.83, 14.07], [-8.91, -4.82, 14.66], [-3.56, -2.1, 14.95], [-1.78, -0.67, 16.13], [-3.56, -4.22, 16.41], [-3.56, -1.94, 17.0], [-8.91, -5.07, 17.0], [-1.78, -2.79, 17.59], [-3.56, -0.07, 17.88], [-8.91, -4.91, 19.06], [-3.56, -2.19, 19.34], [-3.56, -6.17, 19.93], [-1.78, -3.04, 19.93], [-1.78, -0.76, 20.52], [-3.56, -4.31, 20.81], [-1.85, -2.88, 22.01], [-3.57, -0.17, 22.3], [-3.54, -4.14, 22.89], [-1.74, -1.0, 22.81], [-8.85, -4.93, 23.55], [-3.72, -2.29, 23.82], [-1.83, -0.93, 24.84], [-3.57, -4.45, 25.24], [-3.58, -2.1, 25.84], [-8.76, -5.15, 25.69], [-1.79, -3.05, 26.42], [-3.6, -0.15, 26.59], [-4.39, -2.16, 61.77], [-6.78, -2.16, 60.02], [-5.61, -0.07, 57.96], [-4.44, -2.17, 56.26], [-6.81, -2.16, 54.5], [-5.63, -0.08, 52.75], [-4.45, -2.16, 51.05], [-6.82, -2.16, 48.98], [-5.64, -0.07, 47.23], [-4.42, -2.16, 44.04], [-6.81, -2.16, 42.29], [-5.62, -0.07, 40.22], [-4.44, -2.17, 38.52], [-6.81, -2.16, 36.76], [-5.63, -0.08, 35.01], [-4.46, -2.17, 33.33], [-6.84, -2.15, 31.25], [-5.64, -0.05, 29.48], [-0.83, -0.07, 61.77], [-3.22, -0.07, 60.02], [-5.61, -4.25, 57.96], [-0.87, -0.08, 56.26], [-3.25, -0.07, 54.5], [-5.63, -4.25, 52.75], [-0.88, -0.07, 51.05], [-3.26, -0.07, 48.98], [-5.64, -4.25, 47.23], [-0.85, -0.07, 44.04], [-3.24, -0.08, 42.29], [-5.62, -4.25, 40.22], [-0.87, -0.08, 38.52], [-3.25, -0.07, 36.76], [-5.63, -4.25, 35.01], [-0.88, -0.09, 33.33], [-3.29, -0.06, 31.23], [-5.68, -4.29, 29.5], [-7.96, -4.25, 61.77], [-3.22, -4.25, 60.02], [-2.04, -2.16, 57.96], [-8.0, -4.25, 56.26], [-3.25, -4.25, 54.5], [-2.06, -2.16, 52.75], [-8.01, -4.25, 51.05], [-3.26, -4.25, 48.98], [-2.08, -2.16, 47.23], [-7.98, -4.25, 44.04], [-3.24, -4.25, 42.29], [-2.06, -2.16, 40.22], [-8.0, -4.25, 38.52], [-3.25, -4.25, 36.76], [-2.06, -2.16, 35.01], [-8.02, -4.22, 33.32], [-3.27, -4.26, 31.23], [-2.14, -2.14, 29.54]], "relaxed_positions_A": [[-5.36, -0.58, 7.35], [-7.13, -4.03, 7.56], [-7.12, -1.74, 8.28], [-5.35, -4.96, 8.19], [-5.34, -2.62, 8.87], [-7.13, -6.15, 9.11], [-5.35, -4.76, 10.25], [-7.13, -2.0, 10.52], [-7.13, -5.99, 11.16], [-5.35, -2.88, 11.11], [-5.35, -0.59, 11.74], [-7.13, -4.12, 12.01], [-5.35, -2.7, 13.2], [-7.13, -6.24, 13.48], [-7.13, -3.96, 14.07], [-5.35, -0.83, 14.07], [-5.35, -4.82, 14.66], [-7.13, -2.1, 14.95], [-5.35, -0.67, 16.13], [-7.13, -4.22, 16.41], [-7.13, -1.94, 17.0], [-5.35, -5.07, 17.0], [-5.35, -2.79, 17.59], [-7.13, -0.07, 17.88], [-5.35, -4.91, 19.06], [-7.13, -2.19, 19.34], [-7.13, -6.17, 19.93], [-5.35, -3.04, 19.93], [-5.35, -0.76, 20.52], [-7.13, -4.31, 20.81], [-5.35, -2.89, 21.99], [-7.09, -0.13, 22.27], [-7.06, -4.13, 22.88], [-5.34, -1.03, 22.89], [-5.32, -5.04, 23.44], [-7.14, -2.25, 23.71], [-5.49, -0.8, 24.94], [-7.02, -4.33, 25.16], [-7.1, -2.06, 25.8], [-5.28, -5.39, 25.82], [-5.32, -2.9, 26.5], [-0.31, -0.32, 26.8], [-1.8, -0.58, 7.35], [-3.56, -4.03, 7.56], [-3.55, -1.74, 8.28], [-8.92, -4.96, 8.19], [-1.78, -2.62, 8.87], [-3.57, -6.15, 9.11], [-8.91, -4.76, 10.25], [-3.56, -2.0, 10.52], [-3.56, -5.99, 11.16], [-1.78, -2.88, 11.11], [-1.78, -0.59, 11.74], [-3.56, -4.12, 12.01], [-1.78, -2.7, 13.2], [-3.56, -6.24, 13.48], [-3.56, -3.96, 14.07], [-1.78, -0.83, 14.07], [-8.91, -4.82, 14.66], [-3.56, -2.1, 14.95], [-1.78, -0.67, 16.13], [-3.56, -4.22, 16.41], [-3.56, -1.94, 17.0], [-8.91, -5.07, 17.0], [-1.78, -2.79, 17.59], [-3.56, -0.07, 17.88], [-8.91, -4.91, 19.06], [-3.56, -2.19, 19.34], [-3.56, -6.17, 19.93], [-1.78, -3.04, 19.93], [-1.78, -0.76, 20.52], [-3.56, -4.31, 20.81], [-1.84, -2.88, 22.0], [-3.57, -0.18, 22.28], [-3.54, -4.14, 22.9], [-1.74, -1.0, 22.82], [-8.85, -4.96, 23.53], [-3.68, -2.29, 23.81], [-1.82, -0.9, 24.86], [-3.56, -4.49, 25.19], [-3.58, -2.08, 25.83], [-8.76, -5.16, 25.7], [-1.78, -3.06, 26.39], [-3.6, -0.16, 26.6], [-4.41, -2.15, 61.74], [-6.8, -2.16, 59.99], [-5.62, -0.06, 57.93], [-4.45, -2.16, 56.24], [-6.83, -2.15, 54.48], [-5.64, -0.07, 52.72], [-4.46, -2.16, 51.02], [-6.84, -2.16, 48.95], [-5.66, -0.07, 47.2], [-4.43, -2.16, 44.01], [-6.82, -2.16, 42.26], [-5.64, -0.07, 40.19], [-4.45, -2.16, 38.49], [-6.83, -2.15, 36.73], [-5.64, -0.07, 34.98], [-4.48, -2.16, 33.29], [-6.87, -2.14, 31.25], [-5.65, -0.03, 29.47], [-0.84, -0.06, 61.74], [-3.23, -0.07, 59.99], [-5.62, -4.24, 57.93], [-0.89, -0.07, 56.24], [-3.26, -0.07, 54.48], [-5.64, -4.25, 52.72], [-0.9, -0.07, 51.02], [-3.27, -0.07, 48.95], [-5.66, -4.24, 47.2], [-0.87, -0.07, 44.01], [-3.26, -0.07, 42.26], [-5.64, -4.24, 40.19], [-0.89, -0.07, 38.49], [-3.26, -0.07, 36.73], [-5.64, -4.25, 34.98], [-0.9, -0.08, 33.29], [-3.32, -0.05, 31.2], [-5.71, -4.28, 29.46], [-7.97, -4.24, 61.74], [-3.23, -4.24, 59.99], [-2.06, -2.15, 57.93], [-8.02, -4.25, 56.24], [-3.26, -4.24, 54.48], [-2.08, -2.16, 52.72], [-8.02, -4.24, 51.02], [-3.27, -4.24, 48.95], [-2.09, -2.16, 47.2], [-8.0, -4.24, 44.01], [-3.26, -4.25, 42.26], [-2.07, -2.16, 40.19], [-8.02, -4.25, 38.49], [-3.26, -4.24, 36.73], [-2.08, -2.16, 34.98], [-8.04, -4.22, 33.27], [-3.3, -4.25, 31.21], [-2.16, -2.13, 29.51]], "largest_force_eV_per_A": 0.054}, "run_times": ["structure search with the learned potential PET-MAD and D3 (138 atoms): 254 s on 16 vCPUs (AMD EPYC).", "r²SCAN+rVV10 potentials and edges of a bulk crystal in our DFT code, 2 runs (6 to 9 atoms): 4 to 9 s each on 16 vCPUs (AMD EPYC).", "HSE06 band edges of a bulk crystal in our DFT code, 2 runs (6 to 9 atoms): 7 to 17 s each on 16 vCPUs (AMD EPYC).", "r²SCAN+rVV10 relaxation of a slab in our DFT code, 3 runs (54 to 138 atoms): 87 to 1,928 s each on 16 vCPUs (AMD EPYC).", "r²SCAN+rVV10 single point of a slab in our DFT code, 3 runs (54 to 138 atoms): 57 to 390 s each on 16 vCPUs (AMD EPYC)."]}